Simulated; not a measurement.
{"formula": "Ba4Ti2IrO10", "space_group": "Cmce", "property": "Bader charges", "method": {"name": "r²SCAN, with Bader's analysis of the density", "program": "our DFT code", "known_error": "In our tests on over 100 crystals, our DFT code's and VASP's mean charges of an element differed by 0.01 e in the median, and by about 0.3 e at most, in perchlorates, where our DFT code's match a calculation with all the electrons."}, "notes": ["Sites are numbered by element in the order of the structure's list, and are given only where an element's atoms differ by 0.05 e or more.", "A Bader charge is not an oxidation state: in a salt it's usually smaller, and in an alloy it also counts how the atoms share the space.", "Our own script averages the atoms' charges, and gives any maximum of the density on a bond between two like atoms of a non-metal or metalloid to those atoms.", "The values leave out spin–orbit coupling.", "The remaining notes are on the crystal's structure and ground state.", "The magnetic orders were compared without spin–orbit coupling, which is strong on Ir, and can change which is lowest.", "r²SCAN can choose the wrong magnetic order, or give one to a crystal that really has none."], "caution": "The crystal's structure or ground state is in some doubt; see the notes after the results.", "structure": {"cell": {"a": 5.811, "b": 13.402, "c": 13.032}, "sites": [["Ba", "8f", 0, 0.0312, 0.3603], ["Ba", "8f", 0, 0.2368, 0.1059], ["Ti", "8f", 0, 0.1359, 0.8458], ["Ir", "4a", 0, 0, 0], ["O", "8e", 0.25, 0.3807, 0.25], ["O", "8f", 0, 0.0363, 0.1479], ["O", "8f", 0, 0.2307, 0.3471], ["O", "16g", 0.226, 0.1103, 0.9624]], "relaxed_in": "r²SCAN", "starting_structure": "a guess, made by putting other elements into another crystal's structure, and relaxing or resizing it with learned potentials"}, "values": {"mean_charges_e": {"Ba": 1.6, "Ti": 2.25, "Ir": 1.61, "O": -1.25}, "charges_of_unlike_sites_e": {"O1": -1.3, "O2": -1.23, "O3": -1.26, "O4": -1.24}, "mean_basin_volumes_Å3": {"Ba": 23.0, "Ti": 7.0, "Ir": 11.8, "O": 13.6}}, "ground_state": {"method": "r²SCAN", "program": "our DFT code", "energy_above_hull_meV_per_atom": 0, "magnetic_order": "antiferromagnetic"}, "notes_on_the_results": {"notes": ["The remaining notes are on the crystal's structure and ground state.", "The ground state's band edges weren't searched for again with spin–orbit coupling, so its gap with that may be too wide.", "Without a U, the gap in r²SCAN of a compound with moments on an open d shell can be several times too narrow."]}, "run_times": {"this_property": ["Our DFT code, r²SCAN single point with Bader charges (68 atoms, 48 k-points, spin-polarised): 14 min on 16 vCPUs (AMD EPYC)."]}}